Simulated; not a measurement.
{"formula": "Sc2Ni2Rh4P", "space_group": "I4/mmm", "property": "Bader charges", "method": {"name": "r²SCAN, with Bader's analysis of the density", "program": "our DFT code", "known_error": "In our tests on over 100 crystals, our DFT code's and VASP's mean charges of an element differed by 0.01 e in the median, and by about 0.3 e at most, in perchlorates, where our DFT code's match a calculation with all the electrons."}, "notes": ["A Bader charge is not an oxidation state: in a salt it's usually smaller, and in an alloy it also counts how the atoms share the space.", "Our own script averages the atoms' charges, and gives any maximum of the density on a bond between two like atoms of a non-metal or metalloid to those atoms.", "Electrons between the atoms, as in an electride, count as an atom's unless the density has a maximum there."], "caution": "The crystal's structure or ground state is in some doubt; see the notes after the results.", "values": {"mean_charges_e": {"Sc": 1.65, "Ni": -0.19, "Rh": -0.73, "P": 0.0}, "mean_basin_volumes_Å3": {"Sc": 10.2, "Ni": 13.0, "Rh": 18.1, "P": 11.1}}, "structure": {"cell": {"a": 5.805, "c": 7.696}, "sites": [["Sc", "4d", 0, 0.5, 0.25], ["Ni", "4e", 0, 0, 0.2717], ["Rh", "8h", 0.2664, 0.2664, 0], ["P", "2a", 0, 0, 0]], "relaxed_in": "r²SCAN", "starting_structure": "a guess, made by putting other elements into another crystal's structure, and relaxing or resizing it with learned potentials"}, "ground_state": {"method": "r²SCAN", "program": "our DFT code", "energy_above_hull_meV_per_atom": 0, "magnetic_order": "ferromagnetic", "kind_of_order_is_decided_in_this_method": false}, "notes_on_the_results": {"notes": ["The remaining notes are on the crystal's structure and ground state.", "The magnetic order is undecided, since the lowest states are too close to rank with confidence. DFT often gives a metal weak moments that the real one lacks, so this one's may not be real."]}, "run_times": {"this_property": ["Our DFT code, r²SCAN single point with Bader charges (9 atoms, 9×9×9 k-mesh, spin-polarised): 1.7 min on 4 vCPUs (AMD EPYC)."]}}